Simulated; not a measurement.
{"property": "cleavage", "host": "Si2N2O", "host_structure": "sinoite", "plane": "(1 1 0)", "series": ["The cleavage of sinoite Si2N2O", "The cleavage of sinoite crystals on (1 1 0)"], "definition": "The work of separation is the energy to part the crystal at a cut, per unit area, and so is the sum of the two new faces' energies. The rigid one moves the two sides apart with no atom relaxed, and the traction is its slope with the opening. The cut is the one with the lowest relaxed work that was found in the plane's own cell, and the lowest work also counts any wider cell that was searched. Griffith's toughness is the stress intensity at which a sharp mode-I crack on this plane releases the lowest work, by anisotropic elasticity in plane strain. It is given as a range over the directions of the crack's front. It leaves out lattice trapping and plastic flow, so a ductile metal's real toughness is far higher. The z axis is the plane's normal, so a slab's upper face is (1 1 0).", "method": "r²SCAN in VASP 6.6.1 (a patched build), on 40 atoms that are 18.7 Å thick, in a cell of 4.85 × 5.22 Å, with about 12.5 Å of vacuum once they're apart. The learned potential PET-MAD ranked 21 cuts of the plane's own cell, and searched the lowest for other forms, in 72 relaxations from shakes and bursts of heat. It searched 3 doubled cells likewise, for reconstructions and stepped cuts, in 3696 more. r²SCAN then relaxed the starts that are listed, and every value and structure here is DFT's. No atom was added or removed, and a reconstruction of a longer period would be missed. Forms in which N or O pairs as in a molecule were left out, where there was any other. Proposed forms in which a layer peels off were left out, since in a metastable crystal they begin another phase. So were clean faces on which the search's heat or hard shakes had put an atom on another element's site, or sunk one metal below another, which takes diffusion. The slab's middle, with 10 of its atoms, was held as in the crystal. The rest was relaxed on 8 k-points, and the energy is on 25 k-points, with Gaussian smearing of 0.07 eV and, where its faces differ, a dipole correction. A relaxation had that only if the slab has a gap and its two vacuum levels differ by over 1 eV. The closed cell has the same points in the plane, and its cut was opened by lengthening its third vector. All values are from plane waves to 600 eV and the PAW datasets Si, N_GW_new and O_GW_new. Stresses were corrected for the basis's Pulay stress. Moments, parallel on each face, were tried on the atoms that lose bonds, in the rigid cut and in any low slab with a gap under 0.6 eV. A magnetic state is given if it's over 4 meV lower, so where moments are just setting in, a traction can be too high by a few per cent of the peak. PBEsol and r²SCAN+rVV10 repeated the key energies, and the traction at r²SCAN's peak, as single points on its structures, strained to their own lattices, but for r²SCAN+rVV10, which is on r²SCAN's. HSE06 repeated the relaxed work on the unstrained structures and 9 k-points, with r²SCAN's change to the finer mesh added. The other functionals had the starting moments of r²SCAN's magnetic states, and tried no others. Bader's charges are from critic2. Neighbours are listed out to 1.98 Å, or to 1.22 times the nearest one's distance if that is more, and gaps are those on the k-mesh. There is no spin–orbit coupling, zero-point motion or temperature.", "known_errors": "On the cases calculated so far, the main method missed its check against published measurements, most of them taken from abstracts or at second hand: Griffith's toughness was off by 31% (0.18 MPa√m) at the median of 37 measured planes of brittle crystals, and too low in 25, and the order was right in 92% of the pairs whose measurements differ by over 30%. The plane of lowest toughness was one that is seen to cleave most readily in 36 of 47 crystals. In a sample of planes, a finer k-mesh or a thicker slab moved the work by under 1%, but by 3% where a face reconstructs deeply. Single points in a second code, our DFT code, on the same structures gave most works within 2%, and all within about 4%. With dispersion a slab still attracts its images: twice the vacuum raised such functionals' works by up to 0.013 J/m², which is 3% of a layered crystal's. A harder search of the wider cells was then added wherever a wider form competes, except in metallic elements, but such a plane may have a still lower one. The traction is that of the cut of the lowest rigid work, and on the learned potential another cut's peak is over 10% lower in 4% of planes.", "rigid_work_of_separation_J_per_m2": {"r2SCAN": 5.74, "PBEsol": 5.41, "r2SCAN+rVV10": 6.0}, "relaxed_work_of_separation_J_per_m2": {"r2SCAN": 4.07, "PBEsol": 3.87, "r2SCAN+rVV10": 4.34, "HSE06": 4.02}, "agreement_on_the_lowest_work": "The methods span 0.47 J/m², or 12% of their mean size.", "peak_traction_GPa": {"r2SCAN": 44.9, "PBEsol": 42.3, "r2SCAN+rVV10": 45.7}, "agreement_on_the_traction": "The methods span 3.4 GPa, or 8% of their mean size.", "opening_at_the_peak_r2SCAN_ang": 0.45, "Griffith_toughness_r2SCAN_MPa_sqrt_m": [0.98, 1.02], "stiffness_along_the_normal_r2SCAN_GPa": 250, "cut": {"bonds_broken_in_the_cell": "2 Si–N of 1.72 Å", "outermost_atoms": "1 N on both faces", "gap_between_its_atomic_planes_ang": 1.47, "bonds_broken_per_nm2": 7.9, "rigid_work_per_broken_bond_r2SCAN_eV": 4.54}, "perfect_crystal_r2SCAN": {"space_group": "Cmc2_1 (36)", "conventional_cell_to_which_the_indices_refer": {"a_ang": 8.882, "b_ang": 5.498, "c_ang": 4.854}, "gap_eV": 5.64, "atoms": [{"element": "N", "neighbours_ang": "3 Si at 1.724", "bader_charge_e": -2.33}, {"element": "Si", "neighbours_ang": "1 O at 1.625, 3 N at 1.724", "bader_charge_e": 3.16}, {"element": "O", "neighbours_ang": "2 Si at 1.625", "bader_charge_e": -1.65}]}, "rigid_opening_r2SCAN": {"columns": ["opening_ang", "energy_J_per_m2", "traction_GPa", "gap_eV"], "rows": ["0 | 0.0 | 0.01 | 5.64", "0.15 | 0.239 | 28.6 | 5.59", "0.3 | 0.777 | 41.2 | 5.47", "0.45 | 1.431 | 44.9 | 5.21", "0.6 | 2.1 | 43.7 | 4.72", "0.8 | 2.924 | 38.4 | 3.79", "1.05 | 3.779 | 29.9 | 2.91", "1.4 | 4.625 | 18.9 | 2.13", "1.9 | 5.273 | 8.2 | 1.54", "2.6 | 5.597 | 2.35 | 1.22", "3.6 | 5.707 | 0.46 | 1.14", "apart | 5.736 | – | 1.15"]}, "starts_on_the_coarser_mesh_r2SCAN": [{"start": "the rigid cut", "work_J_per_m2": 4.07, "ended": "as the one given"}, {"start": "a shake of the best", "work_J_per_m2": 4.07}], "relaxed_slab_r2SCAN": {"slab_gap_eV": 4.37, "ionisation_energy_of_the_highest_filled_level_which_may_be_a_surface_state_eV": 6.94, "outermost_atoms_of_either_face": [{"element": "N", "depth_ang": 0.0, "moved_outwards_ang": -0.05, "moved_sideways_ang": 0.1, "neighbours_ang": "1 Si at 1.598, 1 Si at 1.664", "bader_charge_e": -2.2}, {"element": "Si", "depth_ang": 0.41, "moved_outwards_ang": -0.39, "moved_sideways_ang": 0.2, "neighbours_ang": "1 O at 1.596, 1 N at 1.598, 1 N at 1.673", "bader_charge_e": 3.02}, {"element": "O", "depth_ang": 0.54, "moved_outwards_ang": 0.03, "moved_sideways_ang": 0.15, "neighbours_ang": "1 Si at 1.596, 1 Si at 1.655", "bader_charge_e": -1.64}, {"element": "N", "depth_ang": 1.14, "moved_outwards_ang": -0.02, "moved_sideways_ang": 0.02, "neighbours_ang": "1 Si at 1.673, 2 Si at 1.725", "bader_charge_e": -2.32}, {"element": "Si", "depth_ang": 1.39, "moved_outwards_ang": 0.04, "moved_sideways_ang": 0.04, "neighbours_ang": "1 O at 1.656, 1 N at 1.664, 1 N at 1.730, 1 N at 1.756", "bader_charge_e": 3.15}], "structure": {"cell_ang": [[4.854, 0.0, 0.0], [0.0, 5.223, 0.0], [0.0, 0.0, 29.7]], "atoms_ang": ["N -0.626 -6.361 6.296", "Si -3.979 -6.721 6.710", "O -3.397 -2.978 6.834", "N -3.027 -5.551 7.434", "Si -1.332 -5.786 7.689", "Si -3.787 -4.107 7.981", "N -0.614 -4.290 8.264", "O -1.161 -6.874 8.926", "Si -1.366 -3.197 9.384", "N -3.045 -3.605 9.449", "N -0.616 -8.601 10.927", "Si -3.796 -8.983 10.997", "O -3.537 -5.272 11.533", "N -3.042 -7.875 12.087", "Si -1.367 -8.110 12.403", "Si -3.794 -6.428 12.647", "N -0.614 -6.664 12.964", "O -1.114 -9.268 13.515", "Si -1.367 -5.556 14.056", "N -3.041 -5.945 14.126", "N -0.614 -10.922 15.600", "Si -3.794 -11.310 15.669", "O -3.541 -7.599 16.211", "N -3.041 -10.202 16.762", "Si -1.367 -10.438 17.079", "Si -3.794 -8.756 17.322", "N -0.615 -8.992 17.639", "O -1.111 -11.594 18.193", "Si -1.370 -7.883 18.728", "N -3.043 -8.265 18.799", "N -0.618 -13.261 20.276", "Si -3.793 -13.670 20.342", "O -3.588 -9.993 20.800", "N -3.041 -12.577 21.462", "Si -1.360 -12.759 21.745", "Si -3.759 -11.080 22.037", "N -0.600 -11.315 22.292", "O -0.970 -13.888 22.892", "Si -1.552 -10.146 23.015", "N -3.053 -10.505 23.430"]}}, "run_times": ["r²SCAN relaxation of the crystal, in VASP (10 atoms): 195 s on 32 vCPUs (AMD EPYC).", "a search of cuts and their faces on the learned potential PET-MAD (40 atoms): 671 s on 16 vCPUs (Intel Xeon).", "r²SCAN relaxation of a slab, in VASP (40 atoms): 1,316 s on 32 vCPUs (AMD EPYC).", "r²SCAN relaxation of a slab, from a shake, in VASP (40 atoms): 761 s on 32 vCPUs (AMD EPYC).", "r²SCAN single point of the closed cell, in VASP, 2 runs (40 atoms): 54 to 142 s each on 32 vCPUs (AMD EPYC).", "r²SCAN single point of a slab, in VASP, 3 runs (40 atoms): 145 to 780 s each on 32 vCPUs (AMD EPYC, Intel Xeon).", "r²SCAN single point of a partly opened cut, in VASP, 10 runs (40 atoms): 125 to 185 s each on 32 vCPUs (AMD EPYC, Intel Xeon).", "PBEsol relaxation of the crystal, in VASP (10 atoms): 74 s on 32 vCPUs (AMD EPYC).", "PBEsol single point of the closed cell, in VASP (40 atoms): 96 s on 32 vCPUs (AMD EPYC).", "PBEsol single point of a slab, in VASP, 2 runs (40 atoms): 147 to 190 s each on 32 vCPUs (AMD EPYC).", "PBEsol single point of a partly opened cut, in VASP (40 atoms): 71 s on 32 vCPUs (Intel Xeon).", "r²SCAN+rVV10 single point of the closed cell, in VASP (40 atoms): 107 s on 32 vCPUs (AMD EPYC).", "r²SCAN+rVV10 single point of a slab, in VASP, 2 runs (40 atoms): 185 to 285 s each on 32 vCPUs (AMD EPYC, Intel Xeon).", "r²SCAN+rVV10 single point of a partly opened cut, in VASP (40 atoms): 172 s on 32 vCPUs (AMD EPYC).", "HSE06 single point of the closed cell, in VASP (40 atoms): 746 s on 32 vCPUs (AMD EPYC).", "HSE06 single point of a slab, in VASP (40 atoms): 724 s on 32 vCPUs (AMD EPYC).", "a search of faces in a wider cell on the learned potential PET-MAD, 6 runs (80 atoms): 2,375 to 8,161 s each on 16 vCPUs (AMD EPYC).", "r²SCAN phonons and stiffness of the unstrained crystal, in VASP (20 atoms): 1,104 s on 32 vCPUs (AMD EPYC)."]}